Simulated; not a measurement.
{"material": "Pm-3m NiAl(110) on Fm-3m GeTe(100)", "family": "metals on semiconductors and insulators", "design": {"substrate": "GeTe Fm-3m", "film": "NiAl", "fit": 1}, "method": "One abrupt interface between two stoichiometric slabs in vacuum, at 0 K, with the film strained to the substrate. Indices are on the axes of each space group's standard setting. Each crystal was relaxed beforehand in r²SCAN+rVV10 in VASP. The learned potential PET-MAD ranked its faces and endings, and with D3 chose the arrangement, and but for magnetic metals and some other magnets set the film's thinning and inner displacements and each slab's far face, which DFT holds as they are. r²SCAN+rVV10 in our DFT code (PAW, 480 eV, dipole correction) relaxed up to 6 Å on each side of the interface, and the same atoms of each slab alone, for up to three pairs of endings. The values are those of the pair with the highest work of separation less the cost of its two cuts, which is the potential's less what the bare slabs gain in DFT. Band edges are those of the unstrained bulk crystals in HSE06, plus any spin–orbit shift from r²SCAN in VASP, lined up by the atoms' potentials in each slab's middle, and followed to the interface along any field there.", "check_against_measurements": {"summary": "The barriers were compared with published measurements on 249 pairs, whatever face was measured and with a pair's two barriers related by its measured gap, and were 0.45 eV off for electrons and 0.53 for holes (root mean square), with the largest misses on wide gaps. Their differences between two substrates under one metal beat predicting none, though for electrons only narrowly without the gaps of over 5 eV, but those between two metals on one substrate didn't: they were 0.44 eV off against 0.38, though 70% of those measured at 0.2 eV or more had the right sign. The works were compared with those of 62 pairs, mostly from liquid drops on ceramics or glass and then raised by 28% (the median by which the solid metals' calculated surface energies exceed their liquids' measured surface tensions), and were 0.76 J/m² too high on average, most of all on nitrides, SiC and diamond, and their differences were worse than predicting none (1.04 against 0.54 J/m²). The dipole is unchecked. Where two metals' barriers were calculated to differ by 0.65 eV or more, the measured difference was typically a third of that, so a ranking of metals is the calculation's, and may not hold in real contacts. The 25 electron barriers that were calculated at 0.6 eV or less, with 1.5 eV or more for holes, were 0.5 eV too low on average. About a fifth of the library was added after this comparison: most of its magnets, ordered alloys and semimetals, every crystal of over 24 atoms, and those with Pr, Nd or a noble gas. Eleven electron barriers with those metals, seven of them Cr's, were then 0.77 eV off, or 0.43 without Cr on BN, which was 2.2 eV too low. Three more were stopped unfinished.", "properties": {"electron barrier": {"bar": "missed, with an error in a change of substrate of 0.63 eV, against a bar of 0.40 and 1.31 for predicting no change", "least_change_taken_as_resolved": "0.65 eV"}, "hole barrier": {"bar": "missed, with an error in a change of substrate of 0.80 eV, against a bar of 0.40 and 1.71 for predicting no change", "least_change_taken_as_resolved": "0.8 eV"}}, "failed": {"a barrier's change between two metals on one substrate": "an error of 0.44 eV, against a bar of 0.40 and 0.38 for predicting no change", "work of separation": "an error in a change of 1.04 J/m², against a bar of 0.45 and 0.54 for predicting no change"}}, "known_limit": "Against measurements of liquid metals on crystals with a gap, this method's works of separation did worse than predicting no change. They are those of ideal, clean faces, and can be many times the measured ones, above all on diamond, SiC and nitrides. Our DFT code often warns that a k-mesh, which is shifted off Γ, lacks the crystal's symmetry. For 107 bulk crystals with that warning, the HSE06 gaps were within 0.1 eV of VASP's. Its effect on the slabs is untested.", "warnings": ["Spin–orbit coupling may close or invert GeTe's gap, which these edges don't allow for, so they may be out by a few tenths of an eV.", "Nothing tests how far the two crystals would react in time, or whether this interface could be grown. Other faces, endings or oxygen contents can give very different values."], "caution": "Some of these results are doubtful; see the notes after them.", "substrate": {"formula": "GeTe", "space_group": "Fm-3m", "lattice_lengths_A": [5.945, 5.945, 5.945], "face": "(100)", "cells_in_the_ending": 1, "outer_planes_before_relaxing": "GeTe, GeTe at 3.0 Å", "on_the_relaxed_bare_face": "each element's outermost atom lies at a depth of 0.0 Å for Te and 0.2 Å for Ge", "hse06_gap_eV": 0.28, "r2scan_rvv10_gap_without_spin_orbit_coupling_eV": 0.12, "spin_orbit_coupling_included": true, "bare_ionisation_energy_eV": 4.28, "bare_electron_affinity_eV": 4.0}, "film": {"formula": "NiAl", "space_group": "Pm-3m", "lattice_lengths_A": [2.857, 2.857, 2.857], "face": "(110)", "cells_in_the_ending": 1, "outer_planes_before_relaxing": "NiAl, NiAl at 2.0 Å", "on_the_relaxed_bare_face": "each element's outermost atom lies at a depth of 0.0 Å for Al and 0.2 Å for Ni", "note": "The lattice lengths are the unstrained crystal's, and the bare levels the strained film's.", "bare_work_function_eV": 4.87}, "fit": "3 cells of NiAl(110) on 2 of GeTe(100), with [1-10] along [011], in 35.3 Å² and 68 atoms; the film is strained by +4.0% and −1.9% in the plane and +0.6% along its normal", "values": {"electron_barrier_eV": 0.51, "hole_barrier_eV": -0.23, "work_of_separation_J_per_m2": 1.33, "shortest_distance_across_A": 2.37, "interface_dipole_eV": 0.35}, "standard_errors": {"electron_barrier_eV": 0.23, "hole_barrier_eV": 0.23, "interface_dipole_eV": 0.23}, "definitions": {"electron_barrier_eV": "The substrate's conduction edge less the Fermi level.", "hole_barrier_eV": "The Fermi level less the substrate's valence edge.", "work_of_separation_J_per_m2": "The energy to part the interface into two relaxed slabs, with the film still strained.", "shortest_distance_across_A": "The shortest distance between an atom of the substrate and one of the film.", "interface_dipole_eV": "How far joining raises the film's levels against the substrate's, from where a common vacuum level puts them.", "standard_errors": "Rough allowances for tied endings, a field in a slab, charge in r²SCAN's bands or a semimetal's gap on the k-mesh. They aren't statistical, and leave out the method's own error."}, "search": ["the learned potential PET-MAD, with D3's dispersion, relaxed 32 placings, and has a work of separation of 1.32 J/m² for this one", "GeTe ends, before relaxing and in one cell of its face, in GeTe, GeTe at 3.0 Å", "NiAl ends, before relaxing and in one cell of its face, in NiAl, NiAl at 2.0 Å"], "other_endings": [], "bonding": "shortest distance across 2.37 Å (Ni–Ge, the film's atom first); contacts within 1.17 times their covalent radii and 0.7 Å of both atoms' shortest: Ni–Ge 5.7 per nm² at 2.37 Å, Al–Te 8.5 per nm² at 2.84–2.91 Å", "structure": {"cell_A": [[4.204, 0.0, 0.0], [0.0, 8.407, 0.0], [0.0, 0.0, 48.0]], "symbols": "Ge Te Ge Te Ge Te Ge Te Ge Te Ge Te Ge Te Ge Te Ge Te Ge Te Ge Te Ge Te Ge Te Ge Te Ge Te Ge Te Ni Al Ni Al Ni Al Ni Al Ni Al Ni Al Ni Al Ni Al Ni Al Ni Al Ni Al Ni Al Ni Al Ni Al Ni Al Ni Al Ni Al Ni Al", "substrate_atoms": 32, "positions_from_the_learned_potential_A": [[2.1, 2.27, 7.29], [0.0, 8.29, 7.11], [4.2, 0.09, 9.95], [2.1, 2.0, 10.07], [2.1, 2.1, 13.09], [0.0, 0.0, 13.09], [0.0, 0.0, 16.06], [2.1, 2.1, 16.06], [2.1, 2.1, 19.04], [0.0, 0.0, 19.04], [0.0, 0.0, 22.01], [2.1, 2.1, 22.01], [1.86, 2.1, 24.97], [0.01, 8.4, 24.92], [3.93, 0.04, 28.48], [2.0, 2.07, 27.76], [2.1, 6.47, 7.29], [0.0, 4.08, 7.11], [4.2, 4.3, 9.95], [2.1, 6.2, 10.07], [2.1, 6.31, 13.09], [0.0, 4.2, 13.09], [0.0, 4.2, 16.06], [2.1, 6.31, 16.06], [2.1, 6.31, 19.04], [0.0, 4.2, 19.04], [0.0, 4.2, 22.01], [2.1, 6.31, 22.01], [1.87, 6.3, 25.01], [0.01, 4.2, 24.92], [3.93, 4.07, 28.48], [2.05, 6.28, 27.99], [1.77, 3.47, 40.77], [3.87, 4.87, 40.89], [3.87, 3.47, 38.78], [1.77, 4.87, 38.83], [1.76, 3.47, 36.8], [3.86, 4.87, 36.79], [3.86, 3.47, 34.77], [1.76, 4.87, 34.77], [1.77, 3.46, 32.74], [3.86, 4.88, 32.77], [3.88, 3.53, 30.78], [1.76, 4.88, 30.71], [1.77, 6.27, 40.77], [3.87, 7.68, 40.89], [3.87, 6.27, 38.78], [1.77, 7.67, 38.83], [1.76, 6.27, 36.8], [3.86, 7.67, 36.79], [3.87, 6.27, 34.78], [1.77, 7.68, 34.77], [1.76, 6.27, 32.75], [3.86, 7.67, 32.77], [3.84, 6.28, 30.82], [1.76, 7.68, 30.71], [1.77, 0.67, 40.77], [3.87, 2.07, 40.89], [3.87, 0.67, 38.78], [1.77, 2.07, 38.83], [1.76, 0.67, 36.8], [3.86, 2.07, 36.79], [3.87, 0.67, 34.77], [1.76, 2.07, 34.77], [1.76, 0.68, 32.74], [3.86, 2.07, 32.74], [3.87, 0.61, 30.78], [1.76, 2.07, 30.64]], "relaxed_positions_A": [[2.1, 2.27, 7.29], [0.0, 8.29, 7.11], [4.2, 0.09, 9.95], [2.1, 2.0, 10.07], [2.1, 2.1, 13.09], [0.0, 0.0, 13.09], [0.0, 0.0, 16.06], [2.1, 2.1, 16.06], [2.1, 2.1, 19.04], [0.0, 0.0, 19.04], [0.0, 0.0, 22.01], [2.1, 2.1, 22.01], [1.82, 2.1, 24.86], [-0.04, 8.39, 24.91], [4.0, 0.06, 28.51], [2.0, 2.07, 27.76], [2.1, 6.47, 7.29], [0.0, 4.08, 7.11], [4.2, 4.3, 9.95], [2.1, 6.2, 10.07], [2.1, 6.31, 13.09], [0.0, 4.2, 13.09], [0.0, 4.2, 16.06], [2.1, 6.31, 16.06], [2.1, 6.31, 19.04], [0.0, 4.2, 19.04], [0.0, 4.2, 22.01], [2.1, 6.31, 22.01], [1.84, 6.31, 24.87], [-0.04, 4.2, 24.91], [4.01, 4.04, 28.5], [2.08, 6.28, 28.16], [1.77, 3.48, 40.76], [3.87, 4.88, 40.87], [3.87, 3.48, 38.76], [1.76, 4.88, 38.82], [1.76, 3.48, 36.79], [3.86, 4.88, 36.78], [3.86, 3.47, 34.75], [1.77, 4.88, 34.75], [1.78, 3.47, 32.7], [3.87, 4.89, 32.76], [3.89, 3.51, 30.81], [1.76, 4.88, 30.68], [1.77, 6.28, 40.76], [3.87, 7.68, 40.87], [3.87, 6.28, 38.76], [1.76, 7.68, 38.82], [1.76, 6.28, 36.79], [3.86, 7.68, 36.78], [3.88, 6.28, 34.76], [1.77, 7.68, 34.75], [1.77, 6.28, 32.7], [3.87, 7.66, 32.76], [3.82, 6.28, 30.82], [1.76, 7.68, 30.68], [1.77, 0.67, 40.76], [3.87, 2.08, 40.87], [3.87, 0.67, 38.76], [1.76, 2.08, 38.82], [1.76, 0.67, 36.79], [3.86, 2.07, 36.78], [3.86, 0.68, 34.75], [1.76, 2.07, 34.75], [1.78, 0.68, 32.7], [3.88, 2.07, 32.74], [3.89, 0.64, 30.81], [1.77, 2.08, 30.6]], "largest_force_eV_per_A": 0.027}, "notes_on_the_results": {"warnings": ["The Fermi level has reached r²SCAN's own valence band, whose carriers hold it back, so the barriers are less sure. The edges are read just behind the relaxed atoms.", "A negative barrier's size isn't reliable, since the edges were corrected after the charge had settled, and the k-mesh misses the band's extremum. It means that there is little or no barrier, and that the other is about the gap."]}, "run_times": ["structure search with the learned potential PET-MAD and D3 (68 atoms): 122 s on 16 vCPUs (AMD EPYC).", "r²SCAN+rVV10 potentials and edges of a bulk crystal in our DFT code (2 atoms): 3 s on 16 vCPUs (AMD EPYC).", "HSE06 band edges of a bulk crystal in our DFT code (2 atoms): 5 s on 16 vCPUs (AMD EPYC).", "r²SCAN+rVV10 relaxation of a slab in our DFT code, 3 runs (32 to 68 atoms): 48 to 93 s each on 16 vCPUs (AMD EPYC).", "r²SCAN+rVV10 single point of a slab in our DFT code, 3 runs (32 to 68 atoms): 36 to 183 s each on 16 vCPUs (AMD EPYC)."]}